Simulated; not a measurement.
{"formula": "Rb2LiTiSb2", "space_group": "Ibam", "property": "magnetic ground state among collinear orders", "method": {"name": "r²SCAN+rVV10", "program": "dft", "known_error": "On insulators without a U in our tests, it told rightly whether a magnet has a net moment or is an antiferromagnet in 124 of 135, missed measured ordered moments by 0.4 μB on average, and gave an order to 9 of 22 that really have none. Its competing phases and elements may have used any of our builds. Put on one zero, their energies agreed within 0.13 meV per atom in nine of ten, but about one magnetic run in fifty ended in another state."}, "notes": ["The moments are spins alone, and a site's is that within a sphere whose radius is about 0.4 of its atom's shortest bond.", "The values with spin–orbit coupling rest on a further run, with no atom moved and the spins started along c. All the others leave it out.", "Without a U, the gap in r²SCAN+rVV10 of a compound with moments on an open d shell can be several times too narrow."], "caution": "Some of these results are doubtful; see the notes after them.", "values": {"magnetic_order": "antiferromagnetic", "kind_of_order_is_decided_in_this_method": true, "net_moment_μB_per_formula_unit": 0.0, "site_moments_μB": {"Ti": [0.97, -0.97], "Sb": [0.05, -0.05]}, "with_spin_orbit": {"sizes_of_spin_moments_μB": {"Ti": 0.97}}, "without_it_on_the_same_k_points": {"sizes_of_spin_moments_μB": {"Ti": 0.97}}, "list_of_orders": [{"order": "the ground state's order (spins opposed in none of the Ti–Ti pairs at 3.40 Å, all at 6.94 Å and half at 8.90 Å)", "energy_meV_per_magnetic_atom": -2.2}, {"order": "spins opposed in none of the Ti–Ti pairs at 3.40 Å, none at 6.94 Å and all at 8.90 Å", "energy_meV_per_magnetic_atom": -0.2}, {"order": "parallel spins", "energy_meV_per_magnetic_atom": 0}, {"order": "spins opposed in half of the Ti–Ti pairs at 3.40 Å, none at 6.94 Å and half at 8.90 Å (0.7 μB on Ti)", "energy_meV_per_magnetic_atom": 195}, {"order": "spins opposed in all of the Ti–Ti pairs at 3.40 Å, none at 6.94 Å and all at 8.90 Å (0.4 μB on Ti)", "energy_meV_per_magnetic_atom": 280}]}, "structure": {"cell": {"a": 6.941, "b": 16.394, "c": 6.808}, "sites": [["Rb", "8j", 0.2254, 0.1756, 0], ["Li", "4a", 0, 0, 0.25], ["Ti", "4b", 0.5, 0, 0.25], ["Sb", "8j", 0.23, 0.41, 0]], "relaxed_in": "r²SCAN+rVV10", "starting_structure": "a guess, made by putting other elements into another crystal's structure, and relaxing or resizing it with learned potentials"}, "ground_state": {"method": "r²SCAN+rVV10", "program": "dft", "energy_above_hull_meV_per_atom": 0}, "notes_on_the_results": {"notes": ["By their coarse meshes of k-points, the list's energies can be several meV off.", "Spins are parallel out to 6.81 Å, and opposed in all of the Ti–Ti pairs at 6.94 Å and in all at 7.73 Å. The spins form alternating (110) layers, 6.4 Å apart.", "This is the lowest state found from ten collinear starts. The list's distances and energies, per Ti, are from rougher runs with fewer k-points, on the structure relaxed from parallel spins. With the full k-points, and relaxed only where that promised a gain, this state lies 2.2 meV per Ti below parallel spins. Relaxing this order promised next to no gain, so its structure is the one to which the parallel start relaxed. The list leaves out further states, from +196 up. In the list, the state at +195 is a metal."]}}